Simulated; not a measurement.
{"material": "Pm-3n W(110) on F-43m GaAs(110)", "family": "metals on semiconductors and insulators", "design": {"substrate": "GaAs", "film": "W Pm-3n", "fit": 1}, "method": "One abrupt interface between two stoichiometric slabs in vacuum, at 0 K, with the film strained to the substrate. Indices are on the axes of each space group's standard setting. Each crystal was relaxed beforehand in r²SCAN+rVV10 in VASP. The learned potential PET-MAD ranked its faces and endings, and with D3 chose the arrangement, and but for magnetic metals and some other magnets set the film's thinning and inner displacements and each slab's far face, which DFT holds as they are. r²SCAN+rVV10 in our DFT code (PAW, 480 eV, dipole correction) relaxed up to 6 Å on each side of the interface, and the same atoms of each slab alone, for up to three pairs of endings. The values are those of the pair with the highest work of separation less the cost of its two cuts, which is the potential's less what the bare slabs gain in DFT. Band edges are those of the unstrained bulk crystals in HSE06, plus any spin–orbit shift from r²SCAN in VASP, lined up by the atoms' potentials in each slab's middle, and followed to the interface along any field there.", "check_against_measurements": {"summary": "The barriers were compared with published measurements on 249 pairs, whatever face was measured and with a pair's two barriers related by its measured gap, and were 0.45 eV off for electrons and 0.53 for holes (root mean square), with the largest misses on wide gaps. Their differences between two substrates under one metal beat predicting none, though for electrons only narrowly without the gaps of over 5 eV, but those between two metals on one substrate didn't: they were 0.44 eV off against 0.38, though 70% of those measured at 0.2 eV or more had the right sign. The works were compared with those of 62 pairs, mostly from liquid drops on ceramics or glass and then raised by 28% (the median by which the solid metals' calculated surface energies exceed their liquids' measured surface tensions), and were 0.76 J/m² too high on average, most of all on nitrides, SiC and diamond, and their differences were worse than predicting none (1.04 against 0.54 J/m²). The dipole is unchecked. Where two metals' barriers were calculated to differ by 0.65 eV or more, the measured difference was typically a third of that, so a ranking of metals is the calculation's, and may not hold in real contacts. The 25 electron barriers that were calculated at 0.6 eV or less, with 1.5 eV or more for holes, were 0.5 eV too low on average. About a fifth of the library was added after this comparison: most of its magnets, ordered alloys and semimetals, every crystal of over 24 atoms, and those with Pr, Nd or a noble gas. Eleven electron barriers with those metals, seven of them Cr's, were then 0.77 eV off, or 0.43 without Cr on BN, which was 2.2 eV too low. Three more were stopped unfinished.", "properties": {"electron barrier": {"bar": "missed, with an error in a change of substrate of 0.63 eV, against a bar of 0.40 and 1.31 for predicting no change", "least_change_taken_as_resolved": "0.65 eV"}, "hole barrier": {"bar": "missed, with an error in a change of substrate of 0.80 eV, against a bar of 0.40 and 1.71 for predicting no change", "least_change_taken_as_resolved": "0.8 eV"}}, "failed": {"a barrier's change between two metals on one substrate": "an error of 0.44 eV, against a bar of 0.40 and 0.38 for predicting no change", "work of separation": "an error in a change of 1.04 J/m², against a bar of 0.45 and 0.54 for predicting no change"}}, "known_limit": "Against measurements of liquid metals on crystals with a gap, this method's works of separation did worse than predicting no change. They are those of ideal, clean faces, and can be many times the measured ones, above all on diamond, SiC and nitrides. Our DFT code often warns that a k-mesh, which is shifted off Γ, lacks the crystal's symmetry. For 107 bulk crystals with that warning, the HSE06 gaps were within 0.1 eV of VASP's. Its effect on the slabs is untested.", "warnings": ["Nothing tests how far the two crystals would react in time, or whether this interface could be grown. Other faces, endings or oxygen contents can give very different values."], "caution": "Some of these results are doubtful; see the notes after them.", "substrate": {"formula": "GaAs", "space_group": "F-43m", "lattice_lengths_A": [5.65, 5.65, 5.65], "face": "(110)", "cells_in_the_ending": 1, "outer_planes_before_relaxing": "GaAs, GaAs at 2.0 Å", "on_the_relaxed_bare_face": "each element's outermost atom lies at a depth of 0.0 Å for As and 0.7 Å for Ga", "hse06_gap_eV": 1.31, "r2scan_rvv10_gap_without_spin_orbit_coupling_eV": 1.02, "spin_orbit_coupling_included": true, "bare_ionisation_energy_eV": 5.17, "bare_electron_affinity_eV": 3.86}, "film": {"formula": "W", "space_group": "Pm-3n", "lattice_lengths_A": [5.037, 5.037, 5.037], "face": "(110)", "cells_in_the_ending": 1, "outer_planes_before_relaxing": "W, W₂ at 0.9 Å, W₂ at 1.8 Å, W₂ at 2.7 Å (the cut goes through a plane of W₂, and leaves it partly filled, with W)", "note": "The lattice lengths are the unstrained crystal's, and the bare levels the strained film's.", "bare_work_function_eV": 4.04}, "fit": "2 cells of W(110) on 3 of GaAs(110), with [1-10] along [1-1-2], in 67.7 Å² and 136 atoms; the film is strained by −2.9% and −2.9% in the plane and +2.7% along its normal", "values": {"electron_barrier_eV": 0.52, "hole_barrier_eV": 0.79, "work_of_separation_J_per_m2": 3.02, "shortest_distance_across_A": 2.49, "interface_dipole_eV": -0.33}, "standard_errors": {"work_of_separation_J_per_m2": 0.16, "electron_barrier_eV": 0.03, "hole_barrier_eV": 0.03, "interface_dipole_eV": 0.29, "shortest_distance_across_A": 0.02}, "definitions": {"electron_barrier_eV": "The substrate's conduction edge less the Fermi level.", "hole_barrier_eV": "The Fermi level less the substrate's valence edge.", "work_of_separation_J_per_m2": "The energy to part the interface into two relaxed slabs, with the film still strained.", "shortest_distance_across_A": "The shortest distance between an atom of the substrate and one of the film.", "interface_dipole_eV": "How far joining raises the film's levels against the substrate's, from where a common vacuum level puts them.", "standard_errors": "Rough allowances for tied endings, a field in a slab, charge in r²SCAN's bands or a semimetal's gap on the k-mesh. They aren't statistical, and leave out the method's own error."}, "search": ["the learned potential PET-MAD, with D3's dispersion, relaxed 30 placings of 2 pairs of endings, and has a work of separation of 3.02 J/m² for this one", "GaAs ends, before relaxing and in one cell of its face, in GaAs, GaAs at 2.0 Å", "W ends, before relaxing and in one cell of its face, in W, W₂ at 0.9 Å, W₂ at 1.8 Å, W₂ at 2.7 Å (the cut goes through a plane of W₂, and leaves it partly filled, with W)"], "other_endings": ["in the same DFT with W ending in W₂, W₂ at 0.9 Å, W₂ at 1.8 Å, W₂ at 2.7 Å, which ranks 0.09 J/m² behind: electron barrier 0.58 eV, hole barrier 0.72 eV, dipole +0.24 eV and work of separation 2.70 J/m², with a bare work function of 4.68 eV for W and W–As nearest across (its joined cell's furthest atom, of As, moved 1.18 Å)", "another pair of endings ties with the first, in this ranking or in the potential's alone, so its values could have come first"], "bonding": "shortest distance across 2.49 Å (W–Ga, the film's atom first); contacts within 1.17 times their covalent radii and 0.7 Å of both atoms' shortest: W–Ga 20.7 per nm² at 2.49–3.23 Å, W–As 19.2 per nm² at 2.52–3.07 Å", "structure": {"cell_A": [[3.995, 5.65, 0.0], [-7.99, 5.65, 0.0], [0.0, 0.0, 50.4]], "symbols": "Ga As Ga As Ga As Ga As Ga As Ga As Ga As Ga As Ga As Ga As Ga As Ga As Ga As Ga As Ga As Ga As Ga As Ga As Ga As Ga As Ga As Ga As Ga As Ga As Ga As Ga As Ga As Ga As Ga As Ga As Ga As Ga As Ga As Ga As Ga As Ga As W W W W W W W W W W W W W W W W W W W W W W W W W W W W W W W W W W W W W W W W W W W W W W W W W W W W W W W W W W W W W W W W", "substrate_atoms": 72, "positions_from_the_learned_potential_A": [[-2.0, 8.07, 7.19], [-4.0, 6.88, 6.52], [-4.0, 5.66, 8.67], [-6.0, 4.25, 8.77], [-2.0, 8.46, 10.77], [-4.0, 7.04, 10.74], [-3.99, 5.65, 12.75], [-5.99, 4.24, 12.75], [-2.0, 8.47, 14.75], [-3.99, 7.06, 14.75], [-3.99, 5.65, 16.75], [-5.99, 4.24, 16.75], [-2.0, 8.47, 18.74], [-3.99, 7.06, 18.74], [-3.99, 5.65, 20.74], [-5.99, 4.24, 20.74], [-2.0, 8.47, 22.74], [-3.99, 7.06, 22.74], [-4.0, 5.62, 24.72], [-2.02, 9.86, 24.7], [-2.02, 8.28, 26.55], [-3.96, 6.78, 26.95], [-4.16, 8.33, 29.2], [-6.13, 4.37, 28.32], [-6.0, 8.07, 7.19], [-0.01, 1.23, 6.52], [-0.0, 0.01, 8.67], [1.99, 4.25, 8.77], [-5.99, 8.46, 10.77], [-0.0, 1.39, 10.74], [-7.99, 5.65, 12.75], [2.0, 4.24, 12.75], [2.0, 2.82, 14.75], [0.0, 1.41, 14.75], [0.0, 0.0, 16.75], [2.0, 4.24, 16.75], [2.0, 2.82, 18.74], [0.0, 1.41, 18.74], [-7.99, 5.65, 20.74], [2.0, 4.24, 20.74], [2.0, 2.82, 22.74], [0.0, 1.41, 22.74], [-4.01, 11.24, 24.64], [1.99, 4.23, 24.75], [-5.85, 8.33, 26.6], [-0.05, 1.59, 26.49], [3.75, 5.68, 28.29], [1.72, 3.98, 28.75], [-2.0, 2.42, 7.19], [-0.01, 6.88, 6.52], [-0.0, 5.66, 8.67], [-2.0, 4.25, 8.77], [-2.0, 2.81, 10.77], [-0.0, 7.04, 10.74], [0.0, 5.65, 12.75], [-2.0, 4.24, 12.75], [-2.0, 2.82, 14.75], [0.0, 7.06, 14.75], [0.0, 5.65, 16.75], [-2.0, 4.24, 16.75], [-2.0, 2.82, 18.74], [0.0, 7.06, 18.74], [0.0, 5.65, 20.74], [-2.0, 4.24, 20.74], [-2.0, 2.82, 22.74], [0.0, 7.06, 22.74], [0.0, 5.71, 24.8], [-1.98, 4.27, 24.77], [-2.08, 2.94, 26.82], [0.03, 7.06, 26.88], [-0.13, 6.75, 29.51], [-1.66, 4.75, 28.76], [-0.31, 6.48, 43.88], [-2.55, 7.53, 43.16], [-1.75, 4.43, 43.03], [-4.18, 3.09, 42.09], [-6.18, 4.5, 42.09], [-3.68, 5.93, 41.47], [-0.71, 5.9, 41.33], [-2.19, 3.8, 40.35], [-2.19, 8.03, 40.38], [-4.67, 4.53, 39.49], [0.31, 7.33, 39.48], [-2.19, 5.93, 38.59], [-4.18, 7.33, 38.59], [-1.68, 8.76, 37.66], [-2.69, 3.1, 37.66], [-0.19, 6.64, 36.75], [-4.19, 5.22, 36.75], [-2.69, 7.33, 35.84], [-1.68, 4.53, 35.84], [-4.18, 3.1, 34.93], [-6.19, 4.51, 34.93], [-3.69, 5.91, 34.03], [-0.68, 5.92, 34.02], [-2.19, 3.81, 33.1], [-2.17, 8.06, 33.15], [-4.71, 4.49, 32.18], [0.32, 7.34, 32.22], [-2.16, 5.94, 31.37], [-4.2, 7.28, 31.51], [-1.73, 8.65, 30.43], [-2.75, 3.19, 30.4], [-4.07, 5.42, 29.39], [-4.3, 9.3, 43.88], [1.44, 4.7, 43.16], [-5.75, 7.25, 43.03], [-0.18, 0.26, 42.09], [-2.19, 1.68, 42.09], [0.31, 3.1, 41.47], [-4.7, 8.72, 41.33], [-6.19, 6.63, 40.35], [1.8, 5.21, 40.38], [-0.67, 1.71, 39.49], [-3.69, 10.16, 39.48], [1.81, 3.1, 38.59], [-0.19, 4.51, 38.59], [2.31, 5.94, 37.66], [-6.69, 5.92, 37.66], [-4.18, 9.46, 36.75], [-0.19, 2.4, 36.75], [1.3, 4.51, 35.84], [-5.68, 7.35, 35.84], [-0.19, 0.28, 34.91], [-2.18, 1.7, 34.92], [0.32, 3.12, 33.98], [-4.69, 8.77, 34.01], [-6.21, 6.63, 33.14], [1.82, 5.22, 33.09], [-0.69, 1.7, 32.16], [-3.68, 10.19, 32.11], [1.82, 3.09, 31.28], [-0.2, 4.5, 31.27], [2.21, 5.93, 30.38], [-6.59, 6.06, 30.39], [-0.4, 2.45, 29.36]], "relaxed_positions_A": [[-2.0, 8.07, 7.19], [-4.0, 6.88, 6.52], [-4.0, 5.66, 8.67], [-6.0, 4.25, 8.77], [-2.0, 8.46, 10.77], [-4.0, 7.04, 10.74], [-3.99, 5.65, 12.75], [-5.99, 4.24, 12.75], [-2.0, 8.47, 14.75], [-3.99, 7.06, 14.75], [-3.99, 5.65, 16.75], [-5.99, 4.24, 16.75], [-2.0, 8.47, 18.74], [-3.99, 7.06, 18.74], [-3.99, 5.65, 20.74], [-5.99, 4.24, 20.74], [-2.0, 8.47, 22.74], [-3.99, 7.06, 22.74], [-4.0, 5.63, 24.75], [-2.01, 9.86, 24.69], [-2.07, 8.25, 26.52], [-4.03, 6.77, 26.97], [-4.03, 8.36, 29.26], [-6.19, 4.37, 28.28], [-6.0, 8.07, 7.19], [-0.01, 1.23, 6.52], [-0.0, 0.01, 8.67], [1.99, 4.25, 8.77], [-5.99, 8.46, 10.77], [-0.0, 1.39, 10.74], [-7.99, 5.65, 12.75], [2.0, 4.24, 12.75], [2.0, 2.82, 14.75], [0.0, 1.41, 14.75], [0.0, 0.0, 16.75], [2.0, 4.24, 16.75], [2.0, 2.82, 18.74], [0.0, 1.41, 18.74], [-7.99, 5.65, 20.74], [2.0, 4.24, 20.74], [2.0, 2.82, 22.74], [0.0, 1.41, 22.74], [-4.02, 11.23, 24.65], [1.98, 4.23, 24.74], [-5.89, 8.32, 26.62], [-0.09, 1.57, 26.49], [3.75, 5.72, 28.34], [1.84, 3.97, 28.77], [-2.0, 2.42, 7.19], [-0.01, 6.88, 6.52], [-0.0, 5.66, 8.67], [-2.0, 4.25, 8.77], [-2.0, 2.81, 10.77], [-0.0, 7.04, 10.74], [0.0, 5.65, 12.75], [-2.0, 4.24, 12.75], [-2.0, 2.82, 14.75], [0.0, 7.06, 14.75], [0.0, 5.65, 16.75], [-2.0, 4.24, 16.75], [-2.0, 2.82, 18.74], [0.0, 7.06, 18.74], [0.0, 5.65, 20.74], [-2.0, 4.24, 20.74], [-2.0, 2.82, 22.74], [0.0, 7.06, 22.74], [-0.0, 5.72, 24.82], [-1.99, 4.27, 24.74], [-2.12, 2.91, 26.78], [-0.02, 7.03, 26.91], [-0.18, 6.75, 29.56], [-1.68, 4.66, 28.73], [-0.28, 6.5, 43.98], [-2.53, 7.56, 43.26], [-1.73, 4.46, 43.13], [-4.16, 3.12, 42.19], [-6.16, 4.53, 42.18], [-3.66, 5.95, 41.56], [-0.69, 5.92, 41.43], [-2.17, 3.83, 40.45], [-2.17, 8.06, 40.48], [-4.65, 4.56, 39.59], [0.33, 7.36, 39.58], [-2.16, 5.95, 38.69], [-4.16, 7.36, 38.69], [-1.66, 8.79, 37.76], [-2.67, 3.12, 37.75], [-0.17, 6.66, 36.85], [-4.16, 5.25, 36.85], [-2.67, 7.36, 35.94], [-1.66, 4.55, 35.94], [-4.16, 3.13, 35.01], [-6.16, 4.54, 35.02], [-3.66, 5.97, 34.11], [-0.66, 5.95, 34.11], [-2.15, 3.85, 33.17], [-2.16, 8.09, 33.21], [-4.68, 4.53, 32.28], [0.32, 7.35, 32.3], [-2.15, 5.97, 31.38], [-4.17, 7.3, 31.52], [-1.63, 8.75, 30.46], [-2.71, 3.15, 30.47], [-4.14, 5.27, 29.48], [-4.28, 9.33, 43.98], [1.47, 4.73, 43.26], [-5.72, 7.28, 43.13], [-0.16, 0.29, 42.19], [-2.17, 1.71, 42.18], [0.34, 3.13, 41.56], [-4.68, 8.75, 41.43], [-6.16, 6.65, 40.45], [1.82, 5.24, 40.48], [-0.65, 1.74, 39.59], [-3.67, 10.18, 39.58], [1.83, 3.13, 38.69], [-0.17, 4.54, 38.69], [2.34, 5.96, 37.76], [-6.66, 5.95, 37.75], [-4.16, 9.49, 36.85], [-0.17, 2.43, 36.85], [1.33, 4.54, 35.94], [-5.65, 7.38, 35.94], [-0.17, 0.3, 35.0], [-2.16, 1.72, 34.99], [0.35, 3.15, 34.07], [-4.67, 8.79, 34.07], [-6.19, 6.65, 33.19], [1.85, 5.25, 33.16], [-0.66, 1.73, 32.2], [-3.66, 10.21, 32.15], [1.84, 3.13, 31.28], [-0.17, 4.52, 31.32], [2.2, 5.99, 30.43], [-6.55, 6.1, 30.4], [-0.31, 2.47, 29.42]], "largest_force_eV_per_A": 0.065}, "notes_on_the_results": {"warnings": ["The joined cell has rearranged, moving an atom of Ga in GaAs by 2.8 Å, and another search could end elsewhere."]}, "run_times": ["structure search with the learned potential PET-MAD and D3 (136 atoms): 242 s on 16 vCPUs (Intel Xeon).", "r²SCAN+rVV10 potentials and edges of a bulk crystal in our DFT code (2 atoms): 9 s on 16 vCPUs (Intel Xeon).", "HSE06 band edges of a bulk crystal in our DFT code (2 atoms): 11 s on 16 vCPUs (Intel Xeon).", "r²SCAN+rVV10 relaxation of a slab in our DFT code, 5 runs (64 to 136 atoms): 59 to 583 s each on 16 vCPUs (AMD EPYC, Intel Xeon).", "r²SCAN+rVV10 single point of a slab in our DFT code, 2 runs (136 atoms): 538 to 699 s each on 60 vCPUs (Intel Xeon).", "r²SCAN+rVV10 single point of a slab in our DFT code, 3 runs (64 to 72 atoms): 159 to 170 s each on 16 vCPUs (Intel Xeon)."]}